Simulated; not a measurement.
{"material": "F-43m YPtSb(110) on Pmn2₁ Ag₃PS₄(100)", "family": "junctions of semiconductors and insulators", "design": {"substrate": "Ag3PS4", "film": "YPtSb", "fit": 1}, "method": "One abrupt interface between two stoichiometric slabs in vacuum, at 0 K, with the film strained to the substrate. Indices are on the axes of each space group's standard setting. Each crystal was relaxed beforehand in r²SCAN+rVV10 in VASP. The learned potential PET-MAD ranked its faces and endings, and with D3 chose the arrangement, and but for magnetic metals and some other magnets set the film's thinning and inner displacements and each slab's far face, which DFT holds as they are. r²SCAN+rVV10 in our DFT code (PAW, 480 eV, dipole correction) relaxed up to 6 Å on each side of the interface, and the same atoms of each slab alone, for up to three pairs of endings. The values are those of the pair with the highest work of separation less the cost of its two cuts, which is the potential's less what the bare slabs gain in DFT. Band edges are those of the unstrained bulk crystals in HSE06, plus any spin–orbit shift from r²SCAN in VASP, lined up by the atoms' potentials in each slab's middle, and followed to the interface along any field there.", "check_against_measurements": {"summary": "The valence offsets were compared with published measurements on 103 pairs, whatever face was measured, and the conduction offsets on 40, many of them derived from measured gaps. They were 0.91 and 0.93 eV off (root mean square). Half of the valence offsets were within 0.38 eV, but 19 missed by over 1 eV, and the worst by 3.9 eV. Sorted afterwards, those with a face that is said to be made neutral by a partly filled plane, or with a warning of a field, did no better than predicting no change, and those with a gap of over 6 eV were about 1.2 eV off. The work and the dipole are unchecked. About a fifth of the library was added after this comparison: most of its magnets, ordered alloys and semimetals, every crystal of over 24 atoms, and those with Pr, Nd or a noble gas.", "properties": {"valence offset": {"bar": "missed, with a mean error in a change of 0.92 eV, against a bar of 0.35 and 1.76 for predicting no change", "least_change_taken_as_resolved": "0.95 eV"}, "conduction offset": {"bar": "missed, with a mean error in a change of 0.70 eV, against a bar of 0.35 and 1.42 for predicting no change", "least_change_taken_as_resolved": "0.95 eV"}}}, "known_limit": "Our DFT code often warns that a k-mesh, which is shifted off Γ, lacks the crystal's symmetry. For 107 bulk crystals with that warning, the HSE06 gaps were within 0.1 eV of VASP's. Its effect on the slabs is untested.", "warnings": ["Nothing tests how far the two crystals would react in time, or whether this interface could be grown. Other faces, endings or oxygen contents can give very different values."], "caution": "Some of these results are doubtful; see the notes after them.", "substrate": {"formula": "Ag3PS4", "space_group": "Pmn2_1", "lattice_lengths_A": [7.557, 6.855, 6.489], "face": "(100)", "cells_in_the_ending": 1, "outer_planes_before_relaxing": "AgS, AgPS₂ at 1.7 Å", "on_the_relaxed_bare_face": "each element's outermost atom lies at a depth of 0.0 Å for S, 0.7 Å for Ag and 1.5 Å for P", "hse06_gap_eV": 2.3, "r2scan_rvv10_gap_without_spin_orbit_coupling_eV": 1.55, "spin_orbit_coupling_included": true, "bare_ionisation_energy_eV": 6.7, "bare_electron_affinity_eV": 4.4}, "film": {"formula": "YPtSb", "space_group": "F-43m", "lattice_lengths_A": [6.566, 6.566, 6.566], "face": "(110)", "cells_in_the_ending": 1, "outer_planes_before_relaxing": "YPtSb, YPtSb at 2.3 Å", "on_the_relaxed_bare_face": "each element's outermost atom lies at a depth of 0.0 Å for Sb, 0.1 Å for Y and 0.4 Å for Pt", "note": "The lattice lengths are the unstrained crystal's, and the bare levels the strained film's.", "hse06_gap_eV": 0.64, "r2scan_rvv10_gap_without_spin_orbit_coupling_eV": 0.53, "spin_orbit_coupling_included": true, "bare_ionisation_energy_eV": 3.62, "bare_electron_affinity_eV": 2.98}, "fit": "3 cells of YPtSb(110) on 2 of Ag₃PS₄(100), with [001] along [001], in 89.0 Å² and 186 atoms; the film is strained by −1.2% and −1.6% in the plane and +1.3% along its normal", "values": {"valence_offset_eV": 1.55, "conduction_offset_eV": -0.11, "work_of_separation_J_per_m2": 1.24, "shortest_distance_across_A": 2.45, "interface_dipole_eV": -1.53, "alignment": "between types I and II, as the two conduction edges are nearly level"}, "standard_errors": {}, "definitions": {"valence_offset_eV": "The film's valence edge less the substrate's.", "conduction_offset_eV": "The film's conduction edge less the substrate's.", "work_of_separation_J_per_m2": "The energy to part the interface into two relaxed slabs, with the film still strained.", "shortest_distance_across_A": "The shortest distance between an atom of the substrate and one of the film.", "interface_dipole_eV": "How far joining raises the film's levels against the substrate's, from where a common vacuum level puts them."}, "search": ["the learned potential PET-MAD, with D3's dispersion, relaxed 32 placings, and has a work of separation of 1.30 J/m² for this one", "Ag₃PS₄ ends, before relaxing and in one cell of its face, in AgS, AgPS₂ at 1.7 Å", "YPtSb ends, before relaxing and in one cell of its face, in YPtSb, YPtSb at 2.3 Å"], "other_endings": [], "bonding": "shortest distance across 2.45 Å (Pt–S, the film's atom first); contacts within 1.17 times their covalent radii and 0.7 Å of both atoms' shortest: Pt–S 1.1 per nm² at 2.45 Å, Y–S 5.6 per nm² at 2.68–3.19 Å, Pt–Ag 3.4 per nm² at 2.75–2.93 Å, Sb–Ag 5.6 per nm² at 2.77–2.94 Å", "structure": {"cell_A": [[6.489, 0.0, 0.0], [0.0, 13.709, 0.0], [0.0, 0.0, 60.48]], "symbols": "Ag S Ag P S S S Ag Ag S Ag P S S S Ag Ag S Ag P S S S Ag Ag S Ag P S S S Ag Ag S Ag P S S S Ag Ag S Ag P S S S Ag Ag S Ag P S S S Ag Ag S Ag P S S S Ag Ag S Ag P S S S Ag Ag S Ag P S S S Ag Ag S Ag P S S S Ag Ag S Ag P S S S Ag Y Pt Sb Y Pt Sb Y Pt Sb Y Pt Sb Y Pt Sb Y Pt Sb Y Pt Sb Y Pt Sb Y Pt Sb Y Pt Sb Y Pt Sb Y Pt Sb Y Pt Sb Y Pt Sb Y Pt Sb Y Pt Sb Y Pt Sb Y Pt Sb Y Pt Sb Y Pt Sb Y Pt Sb Y Pt Sb Y Pt Sb Y Pt Sb Y Pt Sb Y Pt Sb Y Pt Sb Y Pt Sb Y Pt Sb Y Pt Sb", "substrate_atoms": 96, "positions_from_the_learned_potential_A": [[2.64, 2.48, 8.36], [2.31, 4.72, 7.75], [6.29, 0.55, 10.05], [3.24, 5.5, 9.37], [2.39, 0.54, 9.63], [5.26, 5.43, 9.08], [2.69, 4.56, 11.15], [3.55, 2.12, 11.21], [0.14, 4.88, 11.32], [5.99, 2.41, 11.64], [3.22, 5.85, 13.29], [0.17, 1.34, 13.29], [5.79, 6.33, 13.29], [2.21, 1.32, 13.29], [6.02, 2.36, 14.97], [0.34, 4.81, 14.98], [3.58, 2.04, 15.38], [2.78, 4.49, 15.39], [6.47, 1.0, 17.07], [3.41, 5.52, 17.07], [2.55, 0.52, 17.07], [5.45, 5.53, 17.07], [2.78, 4.49, 18.74], [3.58, 2.04, 18.76], [0.34, 4.81, 19.16], [6.02, 2.36, 19.17], [3.22, 5.85, 20.85], [0.17, 1.34, 20.85], [5.79, 6.33, 20.85], [2.21, 1.32, 20.85], [6.02, 2.36, 22.52], [0.34, 4.81, 22.53], [3.58, 2.04, 22.94], [2.78, 4.49, 22.95], [0.12, 0.53, 24.16], [3.41, 5.52, 24.63], [2.62, 0.47, 24.63], [5.45, 5.43, 24.63], [2.8, 4.5, 26.32], [3.79, 2.14, 26.09], [0.35, 4.75, 26.68], [6.26, 2.14, 26.23], [2.66, 5.97, 28.45], [0.47, 1.61, 28.04], [5.52, 6.1, 28.33], [2.47, 1.57, 28.2], [6.06, 2.96, 29.44], [2.13, 3.52, 29.93], [2.64, 9.34, 8.36], [2.31, 11.58, 7.75], [6.29, 7.41, 10.05], [3.24, 12.35, 9.37], [2.39, 7.39, 9.63], [5.26, 12.29, 9.08], [2.69, 11.41, 11.15], [3.55, 8.98, 11.21], [0.14, 11.74, 11.32], [5.99, 9.26, 11.64], [3.22, 12.71, 13.29], [0.17, 8.19, 13.29], [5.79, 13.19, 13.29], [2.21, 8.18, 13.29], [6.02, 9.22, 14.97], [0.34, 11.66, 14.98], [3.58, 8.9, 15.38], [2.78, 11.35, 15.39], [6.47, 7.86, 17.07], [3.41, 12.37, 17.07], [2.55, 7.38, 17.07], [5.45, 12.39, 17.07], [2.78, 11.35, 18.74], [3.58, 8.9, 18.76], [0.34, 11.66, 19.16], [6.02, 9.22, 19.17], [3.22, 12.71, 20.85], [0.17, 8.19, 20.85], [5.79, 13.19, 20.85], [2.21, 8.18, 20.85], [6.02, 9.22, 22.52], [0.34, 11.66, 22.53], [3.58, 8.9, 22.94], [2.78, 11.35, 22.95], [0.11, 7.63, 24.38], [3.39, 12.29, 24.7], [2.62, 7.41, 24.68], [5.43, 12.15, 24.8], [2.65, 11.41, 26.48], [3.1, 8.87, 26.68], [0.1, 11.51, 27.01], [5.75, 9.02, 26.39], [4.07, 11.82, 28.66], [6.14, 8.05, 28.14], [6.23, 13.42, 28.82], [1.57, 8.29, 28.72], [4.77, 9.02, 29.39], [1.8, 12.67, 30.05], [2.62, 3.47, 52.64], [0.92, 1.18, 52.43], [5.82, 3.47, 52.73], [5.83, 1.18, 50.27], [4.17, 3.47, 50.29], [2.59, 1.18, 50.27], [2.61, 3.47, 47.93], [0.96, 1.18, 47.93], [5.82, 3.47, 47.93], [5.85, 1.18, 45.58], [4.2, 3.47, 45.58], [2.58, 1.18, 45.58], [2.61, 3.47, 43.23], [0.96, 1.18, 43.22], [5.82, 3.47, 43.23], [5.85, 1.18, 40.87], [4.2, 3.47, 40.87], [2.58, 1.18, 40.87], [2.61, 3.47, 38.52], [0.96, 1.18, 38.52], [5.82, 3.47, 38.52], [5.85, 1.18, 36.17], [4.2, 3.47, 36.17], [2.58, 1.18, 36.17], [2.58, 3.51, 33.87], [0.92, 1.18, 33.84], [5.86, 3.47, 33.82], [5.9, 1.09, 31.37], [4.22, 3.49, 31.71], [2.64, 1.18, 31.67], [2.62, 8.04, 52.64], [0.92, 5.75, 52.43], [5.82, 8.04, 52.73], [5.83, 5.75, 50.27], [4.17, 8.04, 50.29], [2.59, 5.75, 50.27], [2.61, 8.04, 47.93], [0.96, 5.75, 47.93], [5.82, 8.04, 47.93], [5.85, 5.75, 45.58], [4.2, 8.04, 45.58], [2.58, 5.75, 45.58], [2.61, 8.04, 43.23], [0.96, 5.75, 43.22], [5.82, 8.04, 43.23], [5.85, 5.75, 40.87], [4.2, 8.04, 40.87], [2.58, 5.75, 40.87], [2.61, 8.04, 38.52], [0.96, 5.75, 38.52], [5.82, 8.04, 38.52], [5.85, 5.75, 36.17], [4.2, 8.04, 36.17], [2.58, 5.75, 36.17], [2.6, 8.02, 33.83], [0.88, 5.77, 33.69], [5.83, 8.03, 33.78], [5.93, 5.72, 31.15], [4.33, 8.06, 31.56], [2.67, 5.8, 31.45], [2.62, 12.61, 52.64], [0.92, 10.32, 52.43], [5.82, 12.61, 52.73], [5.83, 10.32, 50.27], [4.17, 12.61, 50.29], [2.59, 10.32, 50.27], [2.61, 12.61, 47.93], [0.96, 10.32, 47.93], [5.82, 12.61, 47.93], [5.85, 10.32, 45.58], [4.2, 12.61, 45.58], [2.58, 10.32, 45.58], [2.61, 12.61, 43.23], [0.96, 10.32, 43.22], [5.82, 12.61, 43.23], [5.85, 10.32, 40.87], [4.2, 12.61, 40.87], [2.58, 10.32, 40.87], [2.61, 12.61, 38.52], [0.96, 10.32, 38.52], [5.82, 12.61, 38.52], [5.85, 10.32, 36.17], [4.2, 12.61, 36.17], [2.58, 10.32, 36.17], [2.57, 12.6, 33.9], [0.91, 10.31, 33.83], [5.81, 12.61, 33.83], [5.95, 10.42, 31.37], [4.13, 12.56, 31.61], [2.56, 10.31, 31.56]], "relaxed_positions_A": [[2.64, 2.48, 8.36], [2.31, 4.72, 7.75], [6.29, 0.55, 10.05], [3.24, 5.5, 9.37], [2.39, 0.54, 9.63], [5.26, 5.43, 9.08], [2.69, 4.56, 11.15], [3.55, 2.12, 11.21], [0.14, 4.88, 11.32], [5.99, 2.41, 11.64], [3.22, 5.85, 13.29], [0.17, 1.34, 13.29], [5.79, 6.33, 13.29], [2.21, 1.32, 13.29], [6.02, 2.36, 14.97], [0.34, 4.81, 14.98], [3.58, 2.04, 15.38], [2.78, 4.49, 15.39], [6.47, 1.0, 17.07], [3.41, 5.52, 17.07], [2.55, 0.52, 17.07], [5.45, 5.53, 17.07], [2.78, 4.49, 18.74], [3.58, 2.04, 18.76], [0.34, 4.81, 19.16], [6.02, 2.36, 19.17], [3.22, 5.85, 20.85], [0.17, 1.34, 20.85], [5.79, 6.33, 20.85], [2.21, 1.32, 20.85], [6.02, 2.36, 22.52], [0.34, 4.81, 22.53], [3.58, 2.04, 22.94], [2.78, 4.49, 22.95], [0.11, 0.54, 24.22], [3.42, 5.53, 24.64], [2.62, 0.5, 24.62], [5.46, 5.46, 24.61], [2.82, 4.52, 26.33], [3.8, 2.14, 26.13], [0.39, 4.82, 26.68], [6.25, 2.25, 26.2], [2.69, 5.9, 28.57], [0.42, 1.65, 28.02], [5.54, 6.12, 28.33], [2.42, 1.6, 28.19], [6.02, 2.97, 29.51], [2.06, 3.51, 30.02], [2.64, 9.34, 8.36], [2.31, 11.58, 7.75], [6.29, 7.41, 10.05], [3.24, 12.35, 9.37], [2.39, 7.39, 9.63], [5.26, 12.29, 9.08], [2.69, 11.41, 11.15], [3.55, 8.98, 11.21], [0.14, 11.74, 11.32], [5.99, 9.26, 11.64], [3.22, 12.71, 13.29], [0.17, 8.19, 13.29], [5.79, 13.19, 13.29], [2.21, 8.18, 13.29], [6.02, 9.22, 14.97], [0.34, 11.66, 14.98], [3.58, 8.9, 15.38], [2.78, 11.35, 15.39], [6.47, 7.86, 17.07], [3.41, 12.37, 17.07], [2.55, 7.38, 17.07], [5.45, 12.39, 17.07], [2.78, 11.35, 18.74], [3.58, 8.9, 18.76], [0.34, 11.66, 19.16], [6.02, 9.22, 19.17], [3.22, 12.71, 20.85], [0.17, 8.19, 20.85], [5.79, 13.19, 20.85], [2.21, 8.18, 20.85], [6.02, 9.22, 22.52], [0.34, 11.66, 22.53], [3.58, 8.9, 22.94], [2.78, 11.35, 22.95], [0.13, 7.67, 24.43], [3.37, 12.3, 24.71], [2.62, 7.42, 24.67], [5.42, 12.15, 24.8], [2.63, 11.45, 26.47], [3.15, 8.96, 26.64], [0.06, 11.55, 27.09], [5.77, 9.07, 26.38], [4.08, 11.69, 28.82], [6.19, 8.08, 28.12], [6.14, 13.42, 28.87], [1.63, 8.28, 28.63], [4.81, 9.01, 29.4], [1.73, 12.6, 30.11], [2.59, 3.44, 52.66], [0.9, 1.16, 52.45], [5.8, 3.44, 52.75], [5.81, 1.16, 50.29], [4.15, 3.44, 50.31], [2.57, 1.16, 50.29], [2.58, 3.44, 47.95], [0.94, 1.16, 47.95], [5.8, 3.44, 47.95], [5.83, 1.16, 45.6], [4.18, 3.44, 45.6], [2.56, 1.16, 45.6], [2.58, 3.44, 43.25], [0.94, 1.16, 43.25], [5.8, 3.44, 43.25], [5.83, 1.16, 40.9], [4.18, 3.44, 40.89], [2.56, 1.16, 40.89], [2.58, 3.44, 38.54], [0.94, 1.16, 38.54], [5.8, 3.44, 38.54], [5.83, 1.16, 36.19], [4.18, 3.44, 36.19], [2.56, 1.16, 36.19], [2.58, 3.47, 33.85], [0.91, 1.16, 33.89], [5.85, 3.45, 33.82], [5.91, 1.06, 31.39], [4.24, 3.46, 31.7], [2.65, 1.15, 31.68], [2.59, 8.01, 52.66], [0.9, 5.73, 52.45], [5.8, 8.01, 52.75], [5.81, 5.73, 50.29], [4.15, 8.01, 50.31], [2.57, 5.73, 50.29], [2.58, 8.01, 47.95], [0.94, 5.73, 47.95], [5.8, 8.01, 47.95], [5.83, 5.73, 45.6], [4.18, 8.01, 45.6], [2.56, 5.73, 45.6], [2.58, 8.01, 43.25], [0.94, 5.73, 43.25], [5.8, 8.01, 43.25], [5.83, 5.73, 40.9], [4.18, 8.01, 40.89], [2.56, 5.73, 40.89], [2.58, 8.01, 38.54], [0.94, 5.73, 38.54], [5.8, 8.01, 38.54], [5.83, 5.73, 36.19], [4.18, 8.01, 36.19], [2.56, 5.73, 36.19], [2.6, 8.0, 33.83], [0.88, 5.74, 33.77], [5.83, 8.0, 33.79], [5.96, 5.7, 31.17], [4.32, 8.02, 31.59], [2.68, 5.79, 31.46], [2.59, 12.58, 52.66], [0.9, 10.3, 52.45], [5.8, 12.58, 52.75], [5.81, 10.3, 50.29], [4.15, 12.58, 50.31], [2.57, 10.3, 50.29], [2.58, 12.58, 47.95], [0.94, 10.3, 47.95], [5.8, 12.58, 47.95], [5.83, 10.3, 45.6], [4.18, 12.58, 45.6], [2.56, 10.3, 45.6], [2.58, 12.58, 43.25], [0.94, 10.3, 43.25], [5.8, 12.58, 43.25], [5.83, 10.3, 40.9], [4.18, 12.58, 40.89], [2.56, 10.3, 40.89], [2.58, 12.58, 38.54], [0.94, 10.3, 38.54], [5.8, 12.58, 38.54], [5.83, 10.3, 36.19], [4.18, 12.58, 36.19], [2.56, 10.3, 36.19], [2.56, 12.57, 33.89], [0.91, 10.28, 33.9], [5.81, 12.58, 33.84], [5.95, 10.36, 31.42], [4.16, 12.54, 31.63], [2.57, 10.28, 31.55]], "largest_force_eV_per_A": 0.048}, "notes_on_the_results": {"warnings": ["The joined cell has next to no gap in r²SCAN, so the offsets depend on how the states there are filled.", "The joined cell has rearranged, moving an atom of Ag in Ag₃PS₄ by 2.2 Å, and another search could end elsewhere.", "The crystals have begun to react or mix, and the values include that. These atoms have lost at least half of their shortest bonds to their own crystal, and are bonded to the other: 1 Ag of Ag₃PS₄ (from S to Sb).", "Alone, the slab of Ag₃PS₄ has rearranged, moving an atom of Ag by 3.8 Å. Its bare levels are that slab's, and the work is measured against it."]}, "run_times": ["structure search with the learned potential PET-MAD and D3 (186 atoms): 474 s on 16 vCPUs (AMD EPYC).", "r²SCAN+rVV10 potentials and edges of a bulk crystal in our DFT code, 2 runs (3 to 16 atoms): 6 to 18 s each on 16 vCPUs (AMD EPYC, Intel Xeon).", "HSE06 band edges of a bulk crystal in our DFT code, 2 runs (3 to 16 atoms): 8 to 9 s each on 16 vCPUs (AMD EPYC).", "r²SCAN+rVV10 relaxation of a slab in our DFT code, 3 runs (90 to 186 atoms): 184 to 2,017 s each on 16 vCPUs (Intel Xeon).", "r²SCAN+rVV10 single point of a slab in our DFT code, 3 runs (90 to 186 atoms): 71 to 450 s each on 16 vCPUs (Intel Xeon)."]}